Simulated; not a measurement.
{"formula": "FrOH·H2O", "space_group": "Cmc2_1", "property": "relaxed structure and formation energy", "method": {"name": "r²SCAN", "program": "dft", "known_error": "On oxides and halides in our tests, it missed measured formation enthalpies by 0.07 eV per atom and volumes by 1% on average."}, "notes": ["The values with spin–orbit coupling rest on a further run, with no atom moved. All the others leave it out.", "The hull is built from a list of measured and predicted phases of these elements, in the same method. Most of those were relaxed by a learned potential and then loosely by DFT, which in a few left the potential's cell as it was.", "The formation energy leaves out zero-point energy, which matters with so much hydrogen.", "A label such as O1 counts that element's sites, in the structure's order.", "The formation energy is relative to bcc Fr (a calculated form, as the solid has never been made), O₂ molecules and H₂ molecules.", "Nearly all the compounds of Fr from which the hull is built are copies of like elements' compounds, so a missing competing phase is likelier than usual.", "Francium has no stable isotope, so this crystal is radioactive.", "The gap in r²SCAN is typically 20 to 30% too narrow, by our tests."], "structure": {"cell": {"a": 4.403, "b": 11.689, "c": 6.488}, "sites": [["Fr", "4a", 0, 0.1571, 0], ["O", "4a", 0, 0.1412, 0.4894], ["O", "4a", 0, 0.4607, 0.1121], ["H", "4a", 0, 0.4886, 0.2522], ["H", "8b", 0.1852, 0.0991, 0.541]], "relaxed_in": "r²SCAN", "before_relaxation": {"source": "a guess, made by putting other elements into another crystal's structure, with its cell estimated from like compounds, by learned potentials and a fit to DFT's volumes", "space_group": "Cmc2_1", "cell": {"a": 4.409, "b": 11.637, "c": 6.415}, "sites": [["Fr", "4a", 0, 0.1553, 0], ["O", "4a", 0, 0.1494, 0.4863], ["O", "4a", 0, 0.4554, 0.1128], ["H", "4a", 0, 0.4844, 0.2557], ["H", "8b", 0.1866, 0.1063, 0.5396]]}}, "values": {"formation_energy_eV_per_atom": -1.26, "energy_above_hull_meV_per_atom": 9, "band_gap_eV": 4.5, "gap_is_direct": true, "least_direct_gap_eV": 4.5, "density_g_per_cm3": 5.13, "volume_Å3_per_atom": 13.91, "magnetic_order": "none", "formation_energy_with_spin_orbit_eV_per_atom": -1.26, "band_gap_with_spin_orbit_eV": 4.49, "least_direct_gap_with_spin_orbit_eV": 4.49, "dimensions_of_bonding": 3, "is_polar": true, "nearest_neighbours_Å": {"O–H": 0.97, "Fr–O": 3.18}, "neighbours": {"Fr": "10 O at 3.18 to 3.62 Å", "O1": "2 H at 1.01 Å (108° apart) and 5 Fr at 3.18 to 3.49 Å", "O2": "1 H at 0.97 Å and 5 Fr (2 at 3.26 and 3 at 3.62 Å)", "H1": "1 O at 0.97 Å, facing 1 O at 2.41 Å (O–H···O 174°)", "H2": "1 O at 1.01 Å, facing 1 O at 1.62 Å (O–H···O 175°)"}, "lowest_mixture_of_other_formulas": [{"formula": "FrOH·2H2O", "space_group": "Pca2_1", "share_of_atoms": 0.75, "formation_energy_eV_per_atom": -1.209, "structure_is_by_analogy": true}, {"formula": "FrOH", "space_group": "Cmc2_1", "share_of_atoms": 0.25, "formation_energy_eV_per_atom": -1.341, "structure_is_by_analogy": true}], "energy_above_that_mixture_meV_per_atom": -18}, "notes_on_the_results": {"notes": ["DFT reaches this structure both by itself and after a learned potential has taken the relaxation's first steps. No distortion of lower symmetry was looked for, except any that an order of spins or orbitals brings, so the crystal may be unstable against one.", "The crystal lies 9 meV per atom above another structure of this formula, one built by analogy with a form of CsO₂H₃, in space group Amm2. That structure has a formation energy of −1.269 eV per atom and 13.5 Å³ per atom, and is listed with 6 atoms in its primitive cell. On its own mesh of k-points, that structure's gap is 4.4 eV in r²SCAN.", "The relaxed crystal is itself among the listed phases, one built by analogy with a form of RbO₂H₃.", "No moments survive from a start with parallel spins.", "The band gap is direct, at Γ."]}, "run_times": {"relaxation_and_ground_state": ["The learned potential PET-MAD, first guess at the structure, which DFT may not use (12 atoms): 13 s on 4 vCPUs (AMD EPYC).", "r²SCAN single point, 4 runs (12 atoms): from 7 s (45 k-points) to 48 s (48 k-points, spin-polarised) on 4 vCPUs (Intel Xeon), summing to 1.8 min.", "r²SCAN relaxation, 2 runs (12 atoms): 27 s (45 k-points, 5 steps) and 69 s (48 k-points, 10 steps) on 4 vCPUs (Intel Xeon).", "r²SCAN single point with band energies, 2 runs (12 atoms, 72 k-points): 13 s (bands at 4 k-points) and 19 s (bands at 81 k-points) on 4 vCPUs (Intel Xeon).", "r²SCAN+SOC single point with band energies (12 atoms, 45 k-points, bands at 11 k-points): 15 s on 16 vCPUs (Intel Xeon).", "Together these used 21 vCPU-minutes."]}}